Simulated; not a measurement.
{"material": "I-42d CaGeN₂(001) on P-4m2 InGaP₂(001) [zincblende (100)]", "family": "junctions of semiconductors and insulators", "design": {"substrate": "InGaP2", "film": "CaGeN2", "fit": 1}, "method": "One abrupt interface between two stoichiometric slabs in vacuum, at 0 K, with the film strained to the substrate. Indices are on the axes of each space group's standard setting. Each crystal was relaxed beforehand in r²SCAN+rVV10 in VASP. The learned potential PET-MAD ranked its faces and endings, and with D3 chose the arrangement, and but for magnetic metals and some other magnets set the film's thinning and inner displacements and each slab's far face, which DFT holds as they are. r²SCAN+rVV10 in our DFT code (PAW, 480 eV, dipole correction) relaxed up to 6 Å on each side of the interface, and the same atoms of each slab alone, for up to three pairs of endings. The values are those of the pair with the highest work of separation less the cost of its two cuts, which is the potential's less what the bare slabs gain in DFT. A further search with PET-MAD and D3 then tried InGaP₂(001) with endings that keep alternate atoms of a plane, as on a chessboard. Its best pair of endings was relaxed in the same way, with its next if that was within 0.5 J/m², unless the potential put them over 1.5 J/m² behind the first search's best. They're ranked against single points of the first search's leading pair on that build, whose relaxed bare film they use where they share it. In that ranking the cuts' costs are from the bare slabs' DFT energies. Any lead of under 0.4 J/m² then counts as a tie, as does one against a further pair that rests on the cost of a slab whose two faces are unlike. Band edges are those of the unstrained bulk crystals in HSE06, plus any spin–orbit shift, lined up by the atoms' potentials in each slab's middle, and followed to the interface along any field there. The spin–orbit shifts of InGaP₂ and CaGeN₂ are from r²SCAN in VASP.", "check_against_measurements": {"summary": "The valence offsets were compared with published measurements on 103 pairs, whatever face was measured, and the conduction offsets on 40, many of them derived from measured gaps. They were 0.91 and 0.93 eV off (root mean square). Half of the valence offsets were within 0.38 eV, but 19 missed by over 1 eV, and the worst by 3.9 eV. Sorted afterwards, those with a face that is said to be made neutral by a partly filled plane, or with a warning of a field, did no better than predicting no change, and those with a gap of over 6 eV were about 1.2 eV off. The work and the dipole are unchecked. About a fifth of the library was added after this comparison: most of its magnets, ordered alloys and semimetals, every crystal of over 24 atoms, and those with Pr, Nd or a noble gas.", "properties": {"valence offset": {"bar": "missed, with a mean error in a change of 0.92 eV, against a bar of 0.35 and 1.76 for predicting no change", "least_change_taken_as_resolved": "0.95 eV"}, "conduction offset": {"bar": "missed, with a mean error in a change of 0.70 eV, against a bar of 0.35 and 1.42 for predicting no change", "least_change_taken_as_resolved": "0.95 eV"}}}, "known_limit": "Our DFT code often warns that a k-mesh, which is shifted off Γ, lacks the crystal's symmetry. For 107 bulk crystals with that warning, the HSE06 gaps were within 0.1 eV of VASP's. Its effect on the slabs is untested.", "warnings": ["Under this face, InGaP₂'s ordered cell has planes with unlike shares of In and Ga, where a random alloy's are alike. So its bare levels and the values belong to this ordering and ending, and needn't be the alloy's.", "InGaP₂ is a small ordered cell, which stands for a crystal whose mixed atoms are usually disordered. Its gap and band edges may differ from a random one's by a few tenths of an eV.", "Nothing tests how far the two crystals would react in time, or whether this interface could be grown. Other faces, endings or oxygen contents can give very different values."], "caution": "Some of these results are doubtful; see the notes after them.", "substrate": {"formula": "InGaP2", "space_group": "P-4m2", "lattice_lengths_A": [3.985, 3.985, 5.709], "face": "(001)", "cells_in_the_ending": 2, "outer_planes_before_relaxing": "P, In₂ at 1.5 Å", "on_the_relaxed_bare_face": "each element's outermost atom lies at a depth of 0.0 Å for P, 1.7 Å for In and 4.5 Å for Ga", "hse06_gap_eV": 1.78, "r2scan_rvv10_gap_without_spin_orbit_coupling_eV": 1.39, "spin_orbit_coupling_included": true, "bare_ionisation_energy_eV": null, "bare_electron_affinity_eV": null}, "film": {"formula": "CaGeN2", "space_group": "I-42d", "lattice_lengths_A": [5.435, 5.435, 7.067], "face": "(001)", "cells_in_the_ending": 1, "outer_planes_before_relaxing": "N, CaGe at 0.9 Å, N₂ at 1.8 Å, CaGe at 2.7 Å (the cut goes through a plane of N₂, and leaves it partly filled, with N)", "on_the_relaxed_bare_face": "each element's outermost atom lies at a depth of 0.0 Å for N, 0.4 Å for Ca and 0.6 Å for Ge", "note": "The lattice lengths are the unstrained crystal's, and the bare levels the strained film's.", "hse06_gap_eV": 4.01, "r2scan_rvv10_gap_without_spin_orbit_coupling_eV": 3.3, "spin_orbit_coupling_included": true, "bare_ionisation_energy_eV": 5.57, "bare_electron_affinity_eV": 1.56}, "fit": "1 cell of CaGeN₂(001) on 2 of InGaP₂(001), in 31.8 Å² and 76 atoms; the film is strained by +3.7% and +3.7% in the plane and −4.8% along its normal", "values": {"valence_offset_eV": -1.18, "conduction_offset_eV": 1.05, "work_of_separation_J_per_m2": null, "shortest_distance_across_A": 2.18, "interface_dipole_eV": null, "alignment": "straddling (type I), with the lower conduction edge in InGaP₂ and the higher valence edge in InGaP₂"}, "standard_errors": {"work_of_separation_J_per_m2": null, "valence_offset_eV": 0.03, "conduction_offset_eV": 0.03, "interface_dipole_eV": null, "shortest_distance_across_A": 0.09}, "definitions": {"valence_offset_eV": "The film's valence edge less the substrate's.", "conduction_offset_eV": "The film's conduction edge less the substrate's.", "work_of_separation_J_per_m2": "The energy to part the interface into two relaxed slabs, with the film still strained.", "shortest_distance_across_A": "The shortest distance between an atom of the substrate and one of the film.", "interface_dipole_eV": "How far joining raises the film's levels against the substrate's, from where a common vacuum level puts them.", "standard_errors": "Rough allowances for tied endings, a field in a slab, charge in r²SCAN's bands or a semimetal's gap on the k-mesh. They aren't statistical, and leave out the method's own error."}, "search": ["InGaP₂(001) is made neutral by a partly filled outer plane, and ends, before relaxing and in 2 cells of its face, in P, In₂ at 1.5 Å", "CaGeN₂ ends, before relaxing and in one cell of its face, in N, CaGe at 0.9 Å, N₂ at 1.8 Å, CaGe at 2.7 Å (the cut goes through a plane of N₂, and leaves it partly filled, with N)", "InGaP₂'s indices are on its ordered cell's axes, and its (001) is the (100) face of its parent zincblende"], "other_endings": null, "bonding": "shortest distance across 2.18 Å (N–In, the film's atom first); contacts within 1.17 times their covalent radii and 0.7 Å of both atoms' shortest: N–In 6.3 per nm² at 2.18–2.23 Å, Ge–P 3.1 per nm² at 2.29 Å, Ca–P 3.1 per nm² at 2.72 Å", "structure": {"cell_A": [[3.985, 3.985, 0.0], [-3.985, 3.985, 0.0], [0.0, 0.0, 56.0]], "symbols": "P Ga Ga P P In In P P Ga Ga P P In In P P Ga Ga P P In In P P Ga Ga P P In In P N Ca Ge N N Ca Ge N N Ca Ge N N Ca Ge N N Ca Ge N N Ca Ge N N Ca Ge N N Ca Ge N N Ca Ge N N Ca Ge N N Ca Ge N", "substrate_atoms": 32, "positions_from_the_learned_potential_A": [[0.0, 5.97, 7.37], [-1.48, 5.98, 9.04], [1.48, 5.98, 9.05], [2.0, 3.98, 10.24], [-1.99, 3.98, 10.24], [0.0, 0.02, 11.82], [0.0, 3.96, 11.82], [0.0, 5.98, 13.37], [0.0, 1.99, 13.37], [1.99, 1.99, 14.67], [-1.99, 1.99, 14.67], [1.99, 3.98, 15.98], [-1.99, 3.98, 15.98], [0.0, 0.0, 17.53], [0.0, 3.98, 17.53], [0.0, 5.98, 19.08], [0.0, 1.99, 19.08], [1.99, 1.99, 20.38], [-1.99, 1.99, 20.38], [1.99, 3.98, 21.69], [-1.99, 3.98, 21.69], [0.0, 0.0, 23.24], [0.0, 3.98, 23.24], [0.01, 5.98, 24.8], [-0.02, 1.99, 24.76], [1.95, 1.99, 26.05], [-1.96, 1.99, 26.11], [1.96, 3.95, 27.38], [-1.94, 4.02, 27.38], [0.02, 7.81, 28.83], [0.02, 4.16, 29.0], [-0.25, 1.91, 30.23], [2.66, 4.11, 48.63], [1.79, 6.08, 48.23], [1.98, 2.62, 48.05], [-0.55, 5.7, 47.32], [0.28, 2.44, 47.34], [-0.19, 0.23, 46.46], [-0.21, 4.06, 46.5], [-1.89, 3.65, 45.79], [1.37, 4.37, 45.53], [1.82, 2.1, 44.8], [1.77, 6.06, 44.8], [-0.52, 1.76, 44.01], [0.15, 6.42, 43.93], [-0.18, 4.1, 43.12], [3.81, 4.1, 43.12], [2.15, 3.77, 42.28], [-2.5, 4.43, 42.28], [1.82, 6.1, 41.44], [1.82, 2.11, 41.44], [-0.51, 5.76, 40.6], [0.16, 2.45, 40.6], [3.81, 4.1, 39.76], [-0.18, 4.1, 39.76], [-1.84, 3.77, 38.92], [1.48, 4.43, 38.92], [1.82, 2.11, 38.08], [1.82, 6.1, 38.08], [-0.51, 1.78, 37.24], [0.16, 6.43, 37.24], [-0.18, 4.1, 36.39], [3.81, 4.1, 36.39], [2.16, 3.79, 35.54], [-2.51, 4.45, 35.53], [1.75, 6.12, 34.61], [1.8, 2.14, 34.71], [-0.6, 5.79, 33.72], [0.11, 2.52, 33.97], [-0.16, 0.27, 33.15], [-0.21, 4.06, 32.98], [-1.97, 3.67, 32.26], [1.52, 4.48, 32.29], [-1.84, 6.1, 31.51], [1.69, 6.05, 31.26], [0.15, 6.08, 30.16]], "relaxed_positions_A": [[0.0, 5.97, 7.37], [-1.48, 5.98, 9.04], [1.48, 5.98, 9.05], [2.0, 3.98, 10.24], [-1.99, 3.98, 10.24], [0.0, 0.02, 11.82], [0.0, 3.96, 11.82], [0.0, 5.98, 13.37], [0.0, 1.99, 13.37], [1.99, 1.99, 14.67], [-1.99, 1.99, 14.67], [1.99, 3.98, 15.98], [-1.99, 3.98, 15.98], [0.0, 0.0, 17.53], [0.0, 3.98, 17.53], [0.0, 5.98, 19.08], [0.0, 1.99, 19.08], [1.99, 1.99, 20.38], [-1.99, 1.99, 20.38], [1.99, 3.98, 21.69], [-1.99, 3.98, 21.69], [0.0, 0.0, 23.24], [0.0, 3.98, 23.24], [0.01, 5.98, 24.81], [-0.02, 1.99, 24.76], [1.96, 1.99, 26.06], [-1.96, 1.99, 26.12], [1.96, 3.95, 27.39], [-1.93, 4.02, 27.39], [0.03, 7.8, 28.84], [0.02, 4.18, 29.02], [-0.26, 1.92, 30.24], [2.66, 4.11, 48.64], [1.79, 6.08, 48.24], [1.99, 2.62, 48.06], [-0.54, 5.7, 47.33], [0.28, 2.44, 47.35], [-0.18, 0.23, 46.47], [-0.21, 4.06, 46.51], [-1.89, 3.65, 45.8], [1.38, 4.38, 45.54], [1.82, 2.1, 44.81], [1.77, 6.06, 44.81], [-0.52, 1.76, 44.01], [0.15, 6.43, 43.94], [-0.17, 4.1, 43.13], [3.81, 4.11, 43.13], [2.15, 3.78, 42.29], [-2.5, 4.44, 42.29], [1.82, 6.1, 41.45], [1.82, 2.11, 41.45], [-0.5, 5.76, 40.61], [0.16, 2.45, 40.61], [3.81, 4.1, 39.76], [-0.17, 4.11, 39.77], [-1.83, 3.78, 38.92], [1.49, 4.44, 38.92], [1.82, 2.11, 38.08], [1.82, 6.1, 38.08], [-0.5, 1.78, 37.25], [0.16, 6.43, 37.25], [-0.17, 4.1, 36.4], [3.81, 4.11, 36.4], [2.17, 3.79, 35.55], [-2.51, 4.46, 35.54], [1.75, 6.12, 34.61], [1.8, 2.14, 34.71], [-0.61, 5.79, 33.72], [0.11, 2.51, 33.97], [-0.17, 0.26, 33.15], [-0.22, 4.05, 32.97], [-1.98, 3.67, 32.27], [1.52, 4.47, 32.29], [-1.85, 6.09, 31.52], [1.68, 6.05, 31.26], [0.13, 6.08, 30.19]], "largest_force_eV_per_A": 0.02}, "notes_on_the_results": {"warnings": ["Alone, the slab of InGaP₂ has states deep in its gap, as a face that isn't fully reconstructed does. Its bare levels, the dipole and the work may therefore be far from a real surface's, and so may the line-up where the crystals hardly bond.", "In the slab of CaGeN₂, the elements' potentials have shifted from the bulk's by amounts that differ by 0.30 eV, and their mean places its edges.", "CaGeN₂'s bare levels, and so the dipole, are those of its partly filled plane, and may be far from a real surface's. So may the line-up, where the crystals hardly bond.", "Another arrangement ties with the reported one, so its values could have come first.", "The comparison with measurements was made on an earlier build than this pair's runs, and wasn't repeated on theirs."], "why_null": "Values of bare_ionisation_energy_eV, bare_electron_affinity_eV, work_of_separation_J_per_m2, interface_dipole_eV and other_endings that aren't known to be sound are left out."}, "run_times": ["structure search with the learned potential PET-MAD and D3 (76 atoms): 253 s on 16 vCPUs (AMD EPYC).", "r²SCAN+rVV10 potentials and edges of a bulk crystal in our DFT code, 2 runs (4 to 8 atoms): 5 s each on 16 vCPUs (AMD EPYC).", "HSE06 band edges of a bulk crystal in our DFT code, 2 runs (4 to 8 atoms): 8 to 9 s each on 16 vCPUs (AMD EPYC, Intel Xeon).", "r²SCAN+rVV10 relaxation of a slab in our DFT code, 5 runs (32 to 76 atoms): 23 to 244 s each on 16 vCPUs (AMD EPYC, Intel Xeon).", "r²SCAN+rVV10 single point of a slab in our DFT code, 5 runs (32 to 76 atoms): 21 to 79 s each on 16 vCPUs (Intel Xeon).", "structure search with the learned potential PET-MAD and D3 (76 atoms): 126 s on 16 vCPUs (AMD EPYC).", "r²SCAN+rVV10 single point of a slab in our DFT code, 7 runs (32 to 76 atoms): 19 to 276 s each on 8 vCPUs (AMD EPYC, Intel Xeon).", "potentials and band edges of a bulk crystal in our DFT code, in r²SCAN+rVV10, 2 runs (4 to 8 atoms): 8 to 15 s each on 16 vCPUs (Intel Xeon).", "r²SCAN+rVV10 relaxation of a slab in our DFT code, 2 runs (76 atoms): 74 to 134 s each on 16 vCPUs (AMD EPYC, Intel Xeon).", "r²SCAN+rVV10 relaxation of a slab in our DFT code, 2 runs (32 atoms): 40 to 65 s each on 8 vCPUs (AMD EPYC).", "energies of bare slabs, with their faces cut and relaxed, in the learned potential PET-MAD with D3, 2 runs (32 atoms): 19 s each on 4 vCPUs (Intel Xeon).", "HSE06 band edges of InGaP₂, at listed points and over the zone, in our DFT code (4 atoms): 10 s on 16 vCPUs (Intel Xeon).", "HSE06 band edges of CaGeN₂, at listed points and over the zone, in our DFT code (8 atoms): 17 s on 16 vCPUs (AMD EPYC)."]}